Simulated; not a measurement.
{"reaction": "WOCl4 + Al(C2H5)3 → WO(C2H5)Cl3 + Al(C2H5)2Cl", "what": "Exchange of ligands in the gas: Cl on W changes places with C2H5 on the Al of Al(C2H5)3.", "about": "One reaction of two uncharged molecules in the gas. The first is a precursor for atomic layer or chemical vapour deposition, a fragment of one or the product of its earlier exchanges, and the other a co-reactant, etchant, by-product or radical that it may meet. Such reactions run where doses overlap, and are only analogues of those on a surface. The reaction was listed by rule, so the same pair may react faster in another way, and its molecules may never have been made. Each is taken as a monomer, though some, such as BH3 and many of Al's, dimerise. Formulas show which atoms are joined, and no multiple bonds.", "method": {"program": "PySCF 2.15.1, in Gaussian basis sets with density fitting. Elements beyond Kr have scalar-relativistic core potentials, and lighter ones no relativity.", "search": "The learned potential OrbMol-v2 searched each molecule's shapes, conformers and spins. It sought the path from random guesses with the bonds half made, and by drawing the free molecules together, and followed each saddle down on both sides. Isomers of one complex are taken to interconvert freely.", "structures": "The lowest few forms of each molecule and the lowest path's saddles were relaxed in ωB97X-D3(BJ), in def2-TZVP with def2-SVP on C and H. So were that path's intermediates, and the reactants' complex and the deepest one where the potential binds them by over 34 kJ/mol, in one whole spin. That functional also gave the harmonic vibrations (by finite differences), the dipoles, the Mayer bond orders and the Hirshfeld charges, whose free atoms are spherical, spin-restricted Hartree–Fock ones.", "energies": "Single points on those structures in def2-TZVPD, with no counterpoise correction. ωB97M-V is the main method, and each molecule has the spin that is lowest in it. Open shells are unrestricted, and so is a singlet saddle, pair's complex or molecule with a partly filled d shell, where ωB97X-D3(BJ) finds that lower. Those states were tested for stability only in that functional, from which the others start. The d⁰ molecules of Cr, Ru and Os were tested too, unless a doubt says otherwise, but are taken as open shells only where all four functionals prefer that by 8 kJ/mol or more, since exact exchange favours it. Other singlet molecules are restricted and untested. r²SCAN has no exact exchange, and usually puts barriers too low. Spin–orbit coupling is left out, but for the levels of free O, OH and halogen atoms, which are from separate first-order PBE0 runs in our DFT code.", "CCSD(T)": "On restricted Hartree–Fock orbitals with a frozen core, in def2-TZVPP, plus MP2's change on going to def2-QZVPP. It isn't extrapolated to a complete basis. Transition metals' outer s and p shells, and the d shells of Ga to Br and In to I, are correlated in these valence bases with no counterpoise correction, which overbinds their saddles and complexes (by up to 26 kJ/mol, or 39%, in a few tests in MP2).", "thermal_terms": "Ideal gases at 1 bar, of rigid rotors with unscaled harmonic vibrations, each in one conformer. The entropy of modes under about 100 cm⁻¹ is damped by Grimme's formula. All the methods share these terms.", "rates": "Transition-state theory from the free reactants over each saddle, with Eckart's tunnelling. That is in series with their meeting, as hard spheres 5 Å across, and with the products' parting, by detailed balance with such a meeting (or for a single product, with its falling apart at kT/h). They're forward rates, in the limit of high pressure, with any complex in a steady state. An error of 10 kJ/mol changes one eightfold at 300 °C. The shared entropies' error can be tenfold too, and isn't in the spread."}, "known_errors": ["Against measurements on small molecules, ωB97M-V missed three of our five marks. Its reaction enthalpies are off by 7 kJ/mol on average (8%) in 27 cases with no transition metal, which passed, and by 20 (24%) in 14 with one, which missed. Its 16 rates of abstraction are off threefold on average, which passed. Its 12 other rates are off twentyfold, and their changes between like cases by 106%, which missed. The worst are its only two of transition metals: Ti(NMe2)4 with NH3 is ten million times too slow, for no known reason, and Fe(CO)4 with H2, which changes spin, 20,000 times too fast. Its 20 activation energies are off by 7 kJ/mol (42%), which missed. In that order CCSD(T), which lacks that Ti case, is off by 6%, 16%, elevenfold, eightfold and 21%. Four more cases have no calculated rate. Nearly all the rates are of silanes and germanes, and none is of Mo, W, Ru, Rh or Ir, nor of an exchange between centres, a silylation, an addition to an oxo or a transfer of O.", "In 47 random cases with a rate, most of them small, a separate search from other random starts gave one over ten times higher in 1 (2%), by 300,000 times, and over ten times lower in 2.", "DFT refines only the potential's lowest saddle for a stage, unless that fails. "], "molecules": {"WOCl4": {"spin": "singlet", "reacting_bonds": ["W–Cl 2.28 Å, order 1.10"], "charges_e": ["W +0.69"], "dipole_D": 0.46, "symmetry_number": 4}, "Al(C2H5)3": {"spin": "singlet", "reacting_bonds": ["Al–C 1.96 Å, order 1.03"], "charges_e": ["Al +0.57"], "dipole_D": 0.0, "symmetry_number": 3}, "WO(C2H5)Cl3": {"spin": "singlet", "reacting_bonds": ["W–C 2.14 Å, order 0.97"], "charges_e": ["W +0.69"], "dipole_D": 2.15, "symmetry_number": 1}, "Al(C2H5)2Cl": {"spin": "singlet", "reacting_bonds": ["Al–Cl 2.11 Å, order 1.14"], "charges_e": ["Al +0.56"], "dipole_D": 2.16, "symmetry_number": 2}}, "reaction_enthalpy_at_298_K_kJ_mol": {"ωB97M-V": -92.3, "PW6B95-D3(BJ)": -85.7, "PBE0-D3(BJ)": -85.3, "r²SCAN-D4": -81.0, "CCSD(T)": -92.6, "range": "11.6 kJ/mol, 13% of their mean size", "signs": "agree"}, "of_which_zero_point_kJ_mol": 4.8, "reaction_entropy_at_298_K_J_mol_K": 6.5, "ωB97M-V_reaction_free_energy_at_1_bar_kJ_mol": {"100 °C": -95.0, "200 °C": -96.0, "300 °C": -97.1, "400 °C": -98.3}, "paths": [{"whole_spin": "singlet", "tries": 280, "path": "The lowest found. A lower one may exist.", "stages": [{"saddle_between": "the reactants' complex and the products' complex, by descents on the potential, whose saddle is like this one", "imaginary_mode_cm-1": "82i", "enthalpy_over_the_free_reactants_at_298_K_kJ_mol": {"ωB97M-V": -26.2, "PW6B95-D3(BJ)": -31.1, "PBE0-D3(BJ)": -22.9, "r²SCAN-D4": -16.5, "range": "14.6 kJ/mol, 60% of their mean size", "signs": "agree"}, "of_which_zero_point_kJ_mol": 7.7, "entropy_at_298_K_J_mol_K": -200.2, "parting": ["W–Cl 2.78 Å, order 0.33", "Al–C 2.63 Å, order 0.11"], "forming": ["W–C 2.25 Å, order 0.86", "Al–Cl 2.17 Å, order 0.88"], "charge_on_the_first_reactants_atoms_e": -0.06, "structure_Å": "W 0.00 0.00 0.00; Cl 2.09 -0.21 0.78; Cl -2.61 0.17 -0.93; Cl 0.19 2.25 -0.39; Cl -0.33 -2.25 -0.29; O -0.99 0.17 1.35; Al -2.05 0.91 -2.89; C 0.27 -0.14 -2.23; H 1.15 -0.79 -2.08; H -0.42 -0.84 -2.74; C 0.72 0.99 -3.17; H 1.62 1.49 -2.76; H 0.00 1.82 -3.30; H 0.96 0.61 -4.17; C -2.30 2.83 -3.03; H -1.76 3.38 -2.24; H -3.37 2.99 -2.80; C -1.99 3.42 -4.42; H -2.55 2.90 -5.22; H -2.24 4.49 -4.49; H -0.92 3.33 -4.67; C -2.33 -0.33 -4.37; H -3.15 0.10 -4.97; H -1.45 -0.30 -5.04; C -2.66 -1.77 -3.98; H -2.82 -2.42 -4.86; H -1.87 -2.24 -3.38; H -3.58 -1.82 -3.37"}], "lowest_complexes_found": [{"what": "the products' complex", "enthalpy_over_the_free_reactants_at_298_K_kJ_mol": {"ωB97M-V": -168.1, "PW6B95-D3(BJ)": -167.9, "PBE0-D3(BJ)": -159.8, "r²SCAN-D4": -149.7, "range": "18.4 kJ/mol, 11% of their mean size", "signs": "agree"}, "entropy_at_298_K_J_mol_K": -192.7, "parting": ["W–Cl 2.66 Å, order 0.45", "Al–C 3.51 Å, order 0.00"], "forming": ["W–C 2.12 Å, order 1.09", "Al–Cl 2.26 Å, order 0.70"], "other_bonds_between_the_two": ["Cl–Al 2.31 Å, order 0.58"], "charge_on_the_first_reactants_atoms_e": -0.01}, {"what": "the reactants' complex", "enthalpy_over_the_free_reactants_at_298_K_kJ_mol": {"ωB97M-V": -46.5, "PW6B95-D3(BJ)": -58.5, "PBE0-D3(BJ)": -49.2, "r²SCAN-D4": -44.2, "range": "14.3 kJ/mol, 29% of their mean size", "signs": "agree"}, "entropy_at_298_K_J_mol_K": -201.3, "parting": ["W–Cl 2.45 Å, order 0.65", "Al–C 2.06 Å, order 0.65"], "forming": ["W–C 2.57 Å, order 0.41", "Al–Cl 2.31 Å, order 0.51"], "charge_on_the_first_reactants_atoms_e": 0.15}]}], "rates": {"°C": [100, 200, 300, 400], "log10_rate_constant_cm3_per_molecule_and_s": {"ωB97M-V": [-13.2, -13.8, -14.2, -14.4], "PW6B95-D3(BJ)": [-12.5, -13.3, -13.7, -14.0], "PBE0-D3(BJ)": [-13.7, -14.2, -14.5, -14.7], "r²SCAN-D4": [-14.6, -14.9, -15.1, -15.1], "range": [2.1, 1.6, 1.4, 1.1]}, "ωB97M-V_log10_chance_per_collision": [-3.6, -4.2, -4.6, -4.9], "ωB97M-V_limited_at_300_°C_by": "a saddle", "ωB97M-V_tunnelling_factor_at_the_highest_saddle": [1.0, 1.0, 1.0, 1.0]}, "doubts": ["Some of these results are doubtful; see the notes after them."], "notes_on_the_results": {"doubts": ["Its highest saddle lies below the free reactants in electronic energy, where transition-state theory overstates the rate. No barrier was sought on the way into the complex before it."]}, "run_times": ["search over shapes, conformers and spins, with the learned potential OrbMol-v2, 4 runs (6 to 22 atoms): 20 to 98 s each on 4 vCPUs (AMD EPYC).", "ωB97X-D3(BJ) relaxations and vibrations, and single points in four functionals, in PySCF, 4 runs (6 to 22 atoms): 356 to 856 s each on 8 vCPUs (AMD EPYC).", "search for a reaction's path, with the learned potential OrbMol-v2, 2 runs (28 atoms): 1,287 to 1,769 s each on 16 vCPUs (AMD EPYC, Intel Xeon).", "ωB97X-D3(BJ) saddle search and vibrations, and single points in four functionals, in PySCF (28 atoms): 4,869 s on 16 vCPUs (AMD EPYC).", "ωB97X-D3(BJ) relaxation of a complex, its vibrations, and single points in four functionals, in PySCF, 2 runs (28 atoms): 4,802 to 7,623 s each on 16 vCPUs (AMD EPYC).", "CCSD(T) in a triple-zeta basis, and MP2 in that and a quadruple-zeta one, in PySCF (6 atoms): 892 s on 8 vCPUs (AMD EPYC).", "CCSD(T) in a triple-zeta basis, and MP2 in that and a quadruple-zeta one, in PySCF (22 atoms): 1,993 s on 32 vCPUs (AMD EPYC).", "CCSD(T) in a triple-zeta basis, and MP2 in that and a quadruple-zeta one, in PySCF, 2 runs (12 to 16 atoms): 795 to 2,908 s each on 16 vCPUs (AMD EPYC)."]}